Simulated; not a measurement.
{"subject": "Diffusion of W along the Σ7 (321)[-111] symmetric tilt boundary of Ir (fcc)", "series": ["Solutes and the host's own atoms diffusing along the Σ7 (321)[-111] symmetric tilt boundary of Ir (fcc), in which the moving element changes", "Diffusion of W along grain boundaries of Ir (fcc), in which the boundary changes", "Diffusion of W along the Σ7 (321)[-111] symmetric tilt boundary of metals, in which the host changes"], "method": "Plane-wave PAW r²SCAN, at a cutoff of 570 eV, with no spin–orbit coupling, zero-point energy, tunnelling or entropy. The periodic cell has 144 sites and one defect, 8.6 Å from its images. Its size is fixed, as are the atoms at its second boundary, 12.6 Å away. The perfect crystal's cell has 108 sites, and meshes that are about as dense. A learned potential proposed the defect's forms and the hops between them, some of several atoms at once, within about 4.5 Å of the boundary. An optimiser of ours then relaxed on r²SCAN's forces the forms that might be lowest, and the forms and saddles of the lowest routes, aiming at 0.03 eV/Å, on 5 k-points and with a Gaussian smearing of 0.25 eV. Those runs had no spin. It passed by those of the host's hops that the potential, corrected by the case's DFT results, put about 0.3 eV or more under their route's top. Hops in which atoms pass from site to site in a ring round the cell were left out. Each relaxed hop was traced from end to end, in steps that move no atom by more than about 1 Å, so a short one may have no points but its ends and its top. No frequencies were calculated. Each energy is a single point on 29 k-points, with a search for lower electronic states, extrapolated from a smearing of 0.15 eV. There the program solves a few k-points and interpolates to the rest, and the search's trials take a coarser mesh. The other methods are such single points on r²SCAN's deciding structures, on 29 k-points, scaled to their own volume of Ir: PBEsol (330 eV, lengths × 0.9959) and RPBE (330 eV, lengths × 1.011). Lengths, charges and moments are r²SCAN's. A route is a chain of hops that carries W on without end, at least partly along the named direction, and its migration barrier is its highest point over that defect's lowest form. A guest and its vacancy or extra atom travel together, within about half the cell's width, so routes on which they part are left out. Each activation energy counts from the lowest state in its own cell, so where the boundary binds the mover it can have a higher one than the crystal and still carry more. An activation energy adds the cost of forming that defect from the lowest state of W in the same cell, with the host's atoms taken from or given to the perfect crystal.", "known_errors": "In random cases without a gap, a second search, twice as hard and on another potential, changed the easiest direction's value by 0.03 eV on average (2% of the mean value), and by over 0.1 eV in 4 of 32, and the other direction's by 0.02 eV on average (1% of the mean value), and by over 0.1 eV in 3 of 32. In tests, mostly of metals' grain boundaries, a new search in a cell of about twice the area changed the easiest direction's value by 0.15 eV on average (8% of the mean value), and by over 0.1 eV in 7 of 12, and the other direction's by 0.13 eV on average (6% of the mean value), and by over 0.1 eV in 3 of 11. One ordered boundary or interface at 0 K isn't a real one, which is more disordered and has many routes.", "lab_check": "This sort missed its lab check, of activation energies in metals. Differences between guests in one metal were off by 0.41 eV, or 148% of their measured size. Differences between metals' self-diffusion were off by 0.50 eV, or 54% of their measured size. Most guests' measurements are of the triple product, which includes segregation, and were compared with the route's top over the guest in the perfect crystal. The median of three of our higher-energy boundaries stood for a polycrystal. Each was taken in its easiest direction, though a real polycrystal needs the harder ones too.", "clean_boundary": {"method": "r²SCAN", "crystal": "fcc", "sigma": 7, "disorientation_deg": 38.21, "energy_J_m2": 1.521, "excess_volume_A": 0.28, "work_of_separation_J_m2": 4.77, "roomiest_hole_radius_A": 2.17, "roomiest_hole_radius_in_the_bulk_A": 1.92, "repeat_in_coincidence_cells": 1, "found_by": "A search of 1,725 trials on interatomic potentials, ranked by the learned PET-MAD, varied the grains' slide, the boundary's number of atoms and its repeat, at the crystal's composition. r²SCAN relaxed the lowest candidates, and this is the lowest of those that ended soundly, or the simplest that ties with it."}, "in_the_perfect_crystal": [{"defect": "W on a site", "searched": {"PET-MAD": {"starts": 5, "forms": 1}, "r²SCAN": {"forms": 1}}, "forms": [{"form": "A", "W": {"neighbours_A": {"Ir": [2.7, 2.7, 2.7, 2.7, 2.7, 2.7, 2.7, 2.7, 2.7, 2.7, 2.7, 2.7]}, "next_atom_beyond_those_A": 3.85, "Voronoi_volume_A3": 14.0, "from_the_nearest_Ir_site_A": 0.0, "Bader_charge_e": 1.37}, "over_the_lowest_form_eV": {"r²SCAN": 0.0}}], "lowest_form_over_the_lowest_state_of_W_here_eV": {"r²SCAN": 0.0, "PBEsol": 0.0, "RPBE": 0.0}}, {"defect": "W in place of Ir, with one Ir vacancy", "searched": {"PET-MAD": {"starts": 20, "forms": 6, "paths": 12}, "r²SCAN": {"forms": 3, "paths": 2}}, "forms": [{"form": "A", "W": {"neighbours_A": {"Ir": [2.68, 2.68, 2.68, 2.68, 2.71, 2.71, 2.71, 2.72, 2.72, 2.72, 2.72, 2.76]}, "next_atom_beyond_those_A": 3.82, "Voronoi_volume_A3": 14.0, "from_the_nearest_Ir_site_A": 0.04, "Bader_charge_e": 1.38}, "emptiest_Ir_site_before_it_was_emptied": {"neighbours_A": {"Ir": [2.72, 2.72, 2.72, 2.72, 2.72, 2.72, 2.72, 2.72, 2.72, 2.72, 2.72, 2.72]}, "next_atom_beyond_those_A": 3.84, "Voronoi_volume_A3": 14.2}, "nearest_atom_to_that_site_now_A": 2.68, "W_to_that_A": 5.39, "over_the_lowest_form_eV": {"r²SCAN": 0.0}}, {"form": "B", "W": {"neighbours_A": {"Ir": [2.7, 2.7, 2.7, 2.7, 2.7, 2.7, 2.7, 2.71, 2.71, 2.71, 2.71, 2.71]}, "next_atom_beyond_those_A": 3.84, "Voronoi_volume_A3": 14.0, "from_the_nearest_Ir_site_A": 0.0, "Bader_charge_e": 1.37}, "emptiest_Ir_site_before_it_was_emptied": {"neighbours_A": {"Ir": [2.72, 2.72, 2.72, 2.72, 2.72, 2.72, 2.72, 2.72, 2.72, 2.72, 2.72, 2.72]}, "next_atom_beyond_those_A": 3.84, "Voronoi_volume_A3": 14.2}, "nearest_atom_to_that_site_now_A": 2.66, "W_to_that_A": 7.19, "over_the_lowest_form_eV": {"r²SCAN": 0.06}}, {"form": "C", "W": {"neighbours_A": {"Ir": [2.66, 2.66, 2.66, 2.66, 2.69, 2.7, 2.71, 2.73, 2.73, 2.73, 2.73]}, "next_atom_beyond_those_A": 3.78, "Voronoi_volume_A3": 14.9, "from_the_nearest_Ir_site_A": 0.05, "Bader_charge_e": 1.37}, "emptiest_Ir_site_before_it_was_emptied": {"neighbours_A": {"Ir": [2.72, 2.72, 2.72, 2.72, 2.72, 2.72, 2.72, 2.72, 2.72, 2.72, 2.72, 2.72]}, "next_atom_beyond_those_A": 3.84, "Voronoi_volume_A3": 14.2}, "nearest_atom_to_that_site_now_A": 2.67, "W_to_that_A": 2.67, "over_the_lowest_form_eV": {"r²SCAN": 0.25}}], "lowest_form_over_the_lowest_state_of_W_here_eV": {"r²SCAN": 1.58, "PBEsol": 1.82, "RPBE": 1.5}, "main_hops": [{"hop": 1, "between_forms": ["C", "C"], "atoms_that_move_A": [["W", 2.62]], "W_at_the_top": {"neighbours_A": {"Ir": [2.46, 2.47, 2.47, 2.47, 2.93, 2.93, 2.93, 2.93]}, "next_atom_beyond_those_A": 3.59, "Voronoi_volume_A3": 17.6, "Bader_charge_e": 1.36}, "top_over_its_two_ends_eV": {"r²SCAN": [3.04, 3.04]}, "top_over_the_lowest_form_eV": {"r²SCAN": 3.29}}], "lowest_route_in_any_direction": {"hops_in_a_repeat": 4, "repeat_A": 2.72, "highest_hop": 1, "migration_barrier_eV": {"r²SCAN": 3.29, "PBEsol": 3.34, "RPBE": 3.08}}}, {"defect": "W as an interstitial, or on a site beside an interstitial Ir atom", "not_calculated": "The learned potential put this defect's forms, and any routes that it found, over 1 eV above another's."}], "at_the_boundary": [{"defect": "W on a site", "searched": {"PET-MAD": {"starts": 24, "forms": 8}, "r²SCAN": {"forms": 5}}, "forms": [{"form": "A", "W": {"height_A": 2.93, "neighbours_A": {"Ir": [2.6, 2.61, 2.69, 2.69, 2.7, 2.7, 2.71, 2.71, 2.72, 2.74, 2.75, 2.76]}, "next_atom_beyond_those_A": 3.81, "Voronoi_volume_A3": 13.9, "from_the_nearest_Ir_site_A": 0.05, "Bader_charge_e": 1.36}, "over_the_lowest_form_eV": {"r²SCAN": 0.0}}, {"form": "B", "W": {"height_A": 3.96, "neighbours_A": {"Ir": [2.68, 2.68, 2.69, 2.7, 2.7, 2.7, 2.71, 2.71, 2.72, 2.72, 2.72, 2.74]}, "next_atom_beyond_those_A": 3.83, "Voronoi_volume_A3": 14.0, "from_the_nearest_Ir_site_A": 0.04, "Bader_charge_e": 1.37}, "over_the_lowest_form_eV": {"r²SCAN": 0.03}}, {"form": "C", "W": {"height_A": 1.89, "neighbours_A": {"Ir": [2.64, 2.66, 2.67, 2.69, 2.71, 2.71, 2.74, 2.74, 2.75, 2.79, 2.89, 3.16]}, "next_atom_beyond_those_A": 3.62, "Voronoi_volume_A3": 15.0, "from_the_nearest_Ir_site_A": 0.08, "Bader_charge_e": 1.36}, "over_the_lowest_form_eV": {"r²SCAN": 0.04}}], "lowest_form_over_the_lowest_state_of_W_here_eV": {"r²SCAN": 0.0, "PBEsol": 0.0, "RPBE": 0.0}}, {"defect": "W in place of Ir, with one Ir vacancy", "searched": {"PET-MAD": {"starts": 289, "forms": 306, "paths": 936}, "r²SCAN": {"forms": 30, "paths": 13, "further_tops_looked_at": 13}}, "forms": [{"form": "A", "W": {"height_A": 2.84, "neighbours_A": {"Ir": [2.6, 2.66, 2.66, 2.66, 2.67, 2.69, 2.71, 2.72, 2.73, 2.76, 2.8, 2.8]}, "next_atom_beyond_those_A": 3.78, "Voronoi_volume_A3": 14.0, "from_the_nearest_Ir_site_A": 0.13, "Bader_charge_e": 1.38}, "emptiest_Ir_site_before_it_was_emptied": {"height_A": 0.54, "neighbours_A": {"Ir": [2.52, 2.55, 2.58, 2.6, 2.63, 2.64, 2.66, 2.68, 2.73]}, "next_atom_beyond_those_A": 3.5, "Voronoi_volume_A3": 14.7}, "nearest_atom_to_that_site_now_A": 2.24, "W_to_that_A": 4.83, "over_the_lowest_form_eV": {"r²SCAN": 0.0}}, {"form": "B", "W": {"height_A": 3.94, "neighbours_A": {"Ir": [2.67, 2.68, 2.69, 2.7, 2.7, 2.7, 2.7, 2.71, 2.71, 2.72, 2.72, 2.75]}, "next_atom_beyond_those_A": 3.82, "Voronoi_volume_A3": 14.0, "from_the_nearest_Ir_site_A": 0.06, "Bader_charge_e": 1.38}, "emptiest_Ir_site_before_it_was_emptied": {"height_A": 0.54, "neighbours_A": {"Ir": [2.52, 2.55, 2.58, 2.6, 2.63, 2.64, 2.66, 2.68, 2.73]}, "next_atom_beyond_those_A": 3.5, "Voronoi_volume_A3": 14.7}, "nearest_atom_to_that_site_now_A": 2.23, "W_to_that_A": 5.04, "over_the_lowest_form_eV": {"r²SCAN": 0.09}}, {"form": "C", "W": {"height_A": 0.72, "neighbours_A": {"Ir": [2.39, 2.59, 2.62, 2.65, 2.7, 2.7]}, "next_atom_beyond_those_A": 2.98, "Voronoi_volume_A3": 16.5, "from_the_nearest_Ir_site_A": 0.21, "Bader_charge_e": 1.37}, "emptiest_Ir_site_before_it_was_emptied": {"height_A": 0.54, "neighbours_A": {"Ir": [2.52, 2.55, 2.58, 2.6, 2.63, 2.64, 2.66, 2.68, 2.73]}, "next_atom_beyond_those_A": 3.5, "Voronoi_volume_A3": 14.7}, "nearest_atom_to_that_site_now_A": 1.75, "W_to_that_A": 2.42, "host_atoms_well_off_their_sites": 1, "over_the_lowest_form_eV": {"r²SCAN": 0.23}}, {"form": "D", "W": {"height_A": 0.43, "neighbours_A": {"Ir": [2.54, 2.6, 2.61, 2.66, 2.67, 2.67, 2.67, 2.69, 2.7]}, "next_atom_beyond_those_A": 3.42, "Voronoi_volume_A3": 15.0, "from_the_nearest_Ir_site_A": 0.13, "Bader_charge_e": 1.33}, "emptiest_Ir_site_before_it_was_emptied": {"height_A": 0.54, "neighbours_A": {"Ir": [2.52, 2.55, 2.58, 2.6, 2.63, 2.64, 2.66, 2.68, 2.73]}, "next_atom_beyond_those_A": 3.5, "Voronoi_volume_A3": 14.7}, "nearest_atom_to_that_site_now_A": 1.88, "W_to_that_A": 4.34, "over_the_lowest_form_eV": {"r²SCAN": 0.58}}], "lowest_form_over_the_lowest_state_of_W_here_eV": {"r²SCAN": 1.35, "PBEsol": 1.45, "RPBE": 1.23}, "main_hops": [{"hop": 1, "between_forms": ["one that isn't listed", "one that isn't listed"], "atoms_that_move_A": [["Ir", 2.27]], "Ir_at_the_top": {"height_A": 0.29, "neighbours_A": {"Ir": [2.43, 2.59, 2.59, 2.7, 2.94, 2.95, 3.02]}, "next_atom_beyond_those_A": 3.15, "Voronoi_volume_A3": 18.4, "Bader_charge_e": 0.02}, "top_over_the_lowest_form_eV": {"r²SCAN": 1.55}}, {"hop": 2, "between_forms": ["one that isn't listed", "one that isn't listed"], "atoms_that_move_A": [["Ir", 3.08]], "Ir_at_the_top": {"height_A": 0.66, "neighbours_A": {"Ir": [2.42, 2.54, 2.63, 2.72, 2.73, 2.77]}, "next_atom_beyond_those_A": 3.08, "Voronoi_volume_A3": 18.1, "Bader_charge_e": 0.02}, "top_over_the_lowest_form_eV": {"r²SCAN": 1.56}}, {"hop": 3, "between_forms": ["one that isn't listed", "one that isn't listed"], "atoms_that_move_A": [["Ir", 2.15]], "Ir_at_the_top": {"height_A": 0.52, "neighbours_A": {"Ir": [2.4, 2.51, 2.53]}, "next_atom_beyond_those_A": 2.79, "Voronoi_volume_A3": 18.7, "Bader_charge_e": 0.03}, "top_over_the_lowest_form_eV": {"r²SCAN": 1.59}}, {"hop": 4, "between_forms": ["D", "C"], "atoms_that_move_A": [["W", 2.36], ["Ir", 1.96], ["Ir", 0.87]], "W_at_the_top": {"height_A": 0.67, "neighbours_A": {"Ir": [2.44, 2.46, 2.5, 2.55, 2.6, 2.66, 2.84]}, "next_atom_beyond_those_A": 3.23, "Voronoi_volume_A3": 15.9, "Bader_charge_e": 1.38}, "top_over_its_two_ends_eV": {"r²SCAN": [1.03, 1.38]}, "top_over_the_lowest_form_eV": {"r²SCAN": 1.61}}], "lowest_route_along_[-111]": {"hops_in_a_repeat": 26, "repeat_A": {"[-111]": 2.22, "[1-45]": 8.31}, "highest_hop": 4, "migration_barrier_eV": {"r²SCAN": 1.61, "PBEsol": 1.63, "RPBE": 1.5}}, "lowest_route_along_[1-45]": {"hops_in_a_repeat": 26, "repeat_A": {"[-111]": 2.22, "[1-45]": 8.31}, "highest_hop": 4, "migration_barrier_eV": {"r²SCAN": 1.61, "PBEsol": 1.63, "RPBE": 1.5}}}, {"defect": "W as an interstitial, or on a site beside an interstitial Ir atom", "not_calculated": "The learned potential put this defect's forms, and any routes that it found, over 1 eV above another's."}], "result": {"in the perfect crystal": {"carried_in_r²SCAN_by": "W in place of Ir, with one Ir vacancy", "activation_energy_eV": {"r²SCAN": 4.87, "PBEsol": 5.16, "RPBE": 4.58}}, "along [-111]": {"carried_in_r²SCAN_by": "W in place of Ir, with one Ir vacancy", "activation_energy_eV": {"r²SCAN": 2.96, "PBEsol": 3.08, "RPBE": 2.73}}, "along [1-45]": {"carried_in_r²SCAN_by": "W in place of Ir, with one Ir vacancy", "activation_energy_eV": {"r²SCAN": 2.96, "PBEsol": 3.08, "RPBE": 2.73}}, "segregation_energy_eV_negative_if_bound": {"r²SCAN": -0.01, "PBEsol": -0.01, "RPBE": -0.01}, "easiest_top_over_the_lowest_state_in_the_perfect_crystal_eV": {"r²SCAN": 2.95, "PBEsol": 3.08, "RPBE": 2.72}, "easiest_direction_less_the_perfect_crystal_eV": {"r²SCAN": -1.91, "PBEsol": -2.08, "RPBE": -1.85}, "agreement": "The methods agree on the sign. In r²SCAN, PBEsol and RPBE the activation energy is lower along the boundary. They span 0.23 eV, or 11% of the largest.", "with_the_segregation_energy_counted": {"about": "That difference plus the segregation energy is the change in the activation energy of the flux of W, while it's dilute and in equilibrium with the perfect crystal. A strongly bound one soon fills its sites, and then gains less.", "easiest_direction_less_the_perfect_crystal_eV": {"r²SCAN": -1.91, "PBEsol": -2.09, "RPBE": -1.86}, "agreement": "The methods agree on the sign. In r²SCAN, PBEsol and RPBE that flux has a lower activation energy along the boundary. They span 0.23 eV, or 11% of the largest."}, "log10_rates": {"about": "The common logarithm of (kT/h) exp(−E/kT), per second, with that activation energy as E. The prefactor is assumed, and entropies and correlation are left out, so it may be off by a few powers of ten.", "at_100_C": {"easiest direction": {"r²SCAN": -27.1, "PBEsol": -28.7, "RPBE": -24.0, "spread": 4.7}, "perfect crystal": {"r²SCAN": -52.9, "PBEsol": -56.8, "RPBE": -49.0, "spread": 7.8}}, "at_400_C": {"easiest direction": {"r²SCAN": -9.0, "PBEsol": -9.9, "RPBE": -7.3, "spread": 2.6}, "perfect crystal": {"r²SCAN": -23.3, "PBEsol": -25.5, "RPBE": -21.1, "spread": 4.4}}}}, "structures": {"of": "W in place of Ir, with one Ir vacancy, at the boundary, relaxed in r²SCAN", "cell_A": [[8.8796, -4.1531, 0.0], [2.2199, 8.3061, 0.0], [0.0, 0.0, 25.2326]], "boundary_at_z_A": 12.62, "symbols": "Ir Ir Ir Ir Ir Ir Ir Ir Ir Ir Ir Ir Ir Ir Ir Ir Ir Ir Ir Ir Ir Ir Ir Ir Ir Ir Ir Ir Ir Ir Ir Ir Ir Ir Ir Ir Ir Ir Ir Ir Ir Ir Ir Ir Ir Ir Ir Ir Ir Ir Ir Ir Ir Ir Ir Ir Ir Ir Ir Ir Ir Ir Ir Ir Ir Ir Ir Ir Ir Ir Ir Ir Ir Ir Ir Ir Ir Ir Ir Ir Ir Ir Ir Ir Ir Ir Ir Ir Ir Ir Ir Ir Ir Ir Ir Ir Ir Ir Ir Ir Ir Ir Ir Ir Ir Ir Ir Ir Ir Ir Ir Ir Ir Ir Ir Ir Ir Ir Ir Ir Ir Ir Ir Ir Ir Ir Ir Ir Ir Ir Ir Ir Ir Ir Ir Ir Ir Ir Ir Ir Ir Ir W", "lowest_form_A": [[1.6, 5.79, 0.54], [1.78, 3.28, 0.89], [-0.57, 4.53, 1.4], [-0.59, 1.93, 1.96], [0.52, 6.08, 23.27], [2.76, 4.53, 23.83], [-1.55, 3.28, 24.35], [0.5, 1.64, 24.7], [8.26, 5.79, 0.54], [8.44, 3.28, 0.89], [6.08, 4.53, 1.4], [6.07, 1.93, 1.96], [7.18, 6.08, 23.27], [9.41, 4.53, 23.83], [5.11, 3.28, 24.35], [7.15, 1.64, 24.7], [6.04, 9.94, 0.54], [6.22, 7.43, 0.89], [3.86, 8.68, 1.4], [3.85, 6.08, 1.96], [4.96, 10.23, 23.27], [7.19, 8.68, 23.83], [2.89, 7.43, 24.35], [4.93, 5.79, 24.7], [1.67, 7.56, 2.48], [1.66, 4.88, 2.98], [1.66, 2.21, 3.48], [-0.55, 3.7, 4.01], [3.88, 5.18, 4.52], [1.67, 6.66, 5.06], [1.67, 3.97, 5.56], [-0.56, 5.46, 6.06], [-0.54, 2.8, 6.61], [3.89, 4.3, 7.09], [1.66, 5.78, 7.62], [1.67, 3.09, 8.14], [-0.56, 4.59, 8.65], [-0.52, 1.89, 9.19], [1.66, 4.88, 10.17], [1.68, 2.16, 10.72], [-0.5, 3.68, 11.25], [3.76, 5.0, 11.75], [1.69, 6.61, 12.19], [0.33, 4.73, 13.32], [2.74, 3.78, 14.01], [2.82, 6.41, 14.6], [0.52, 0.8, 15.05], [0.55, 3.43, 15.53], [0.57, 6.12, 16.06], [2.75, 4.61, 16.58], [-1.68, 3.13, 17.1], [0.54, 1.66, 17.63], [0.54, 4.32, 18.13], [2.77, 2.85, 18.64], [2.76, 5.51, 19.16], [-1.67, 4.0, 19.67], [0.56, 2.53, 20.18], [0.55, 5.2, 20.7], [2.78, 3.72, 21.22], [2.76, 6.38, 21.75], [0.55, 0.74, 22.25], [0.56, 3.42, 22.75], [8.33, 7.56, 2.48], [8.32, 4.88, 2.98], [8.32, 2.21, 3.49], [6.11, 3.7, 4.0], [10.55, 5.18, 4.5], [8.34, 6.65, 5.06], [8.33, 3.98, 5.57], [6.1, 5.46, 6.06], [6.1, 2.81, 6.58], [10.55, 4.28, 7.11], [8.33, 5.77, 7.6], [8.35, 3.1, 8.15], [6.14, 4.57, 8.65], [6.12, 1.91, 9.16], [8.34, 7.54, 9.66], [8.37, 4.87, 10.19], [8.37, 2.2, 10.68], [6.13, 3.74, 11.22], [10.54, 5.11, 11.83], [8.4, 6.66, 12.11], [7.32, 2.49, 13.14], [7.06, 5.0, 13.47], [9.44, 3.82, 14.04], [9.45, 6.41, 14.54], [7.24, 0.74, 15.06], [7.23, 3.43, 15.58], [7.2, 6.1, 16.06], [9.42, 4.63, 16.6], [4.99, 3.13, 17.11], [7.21, 1.65, 17.64], [7.2, 4.33, 18.16], [9.43, 2.85, 18.64], [9.42, 5.5, 19.19], [4.99, 4.01, 19.66], [7.21, 2.53, 20.18], [7.21, 5.2, 20.72], [9.43, 3.71, 21.22], [9.42, 6.38, 21.76], [7.21, 0.74, 22.25], [7.22, 3.41, 22.75], [6.11, 11.72, 2.48], [6.1, 9.03, 2.98], [6.1, 6.36, 3.48], [3.89, 7.85, 4.01], [8.33, 9.33, 4.52], [6.12, 10.81, 5.05], [6.11, 8.13, 5.57], [3.88, 9.62, 6.05], [3.9, 6.96, 6.6], [8.33, 8.45, 7.09], [6.11, 9.94, 7.59], [6.11, 7.24, 8.13], [3.87, 8.72, 8.64], [3.87, 6.08, 9.15], [6.12, 11.71, 9.66], [6.11, 9.03, 10.15], [6.11, 6.36, 10.69], [3.9, 7.88, 11.2], [8.18, 9.16, 11.76], [6.15, 10.81, 12.11], [5.04, 6.67, 13.16], [4.74, 9.2, 13.41], [7.19, 7.97, 14.0], [7.25, 10.56, 14.56], [4.96, 4.9, 15.07], [4.99, 7.63, 15.56], [4.98, 10.27, 16.04], [7.21, 8.77, 16.59], [2.77, 7.31, 17.1], [5.0, 5.82, 17.63], [4.99, 8.49, 18.15], [7.22, 7.0, 18.64], [7.2, 9.65, 19.18], [2.77, 8.16, 19.67], [5.0, 6.68, 20.17], [4.99, 9.36, 20.72], [7.21, 7.87, 21.22], [7.2, 10.53, 21.75], [4.98, 4.89, 22.25], [5.0, 7.57, 22.75], [1.68, 7.57, 9.77]], "top_of_the_easiest_route_A": [[1.6, 5.79, 0.54], [1.78, 3.28, 0.89], [-0.57, 4.53, 1.4], [-0.59, 1.93, 1.96], [0.52, 6.08, 23.27], [2.76, 4.53, 23.83], [-1.55, 3.28, 24.35], [0.5, 1.64, 24.7], [8.26, 5.79, 0.54], [8.44, 3.28, 0.89], [6.08, 4.53, 1.4], [6.07, 1.93, 1.96], [7.18, 6.08, 23.27], [9.41, 4.53, 23.83], [5.11, 3.28, 24.35], [7.15, 1.64, 24.7], [6.04, 9.94, 0.54], [6.22, 7.43, 0.89], [3.86, 8.68, 1.4], [3.85, 6.08, 1.96], [4.96, 10.23, 23.27], [7.19, 8.68, 23.83], [2.89, 7.43, 24.35], [4.93, 5.79, 24.7], [1.67, 7.56, 2.47], [1.66, 4.88, 2.98], [1.66, 2.22, 3.47], [-0.54, 3.71, 4.0], [3.9, 5.19, 4.51], [1.68, 6.66, 5.03], [1.69, 4.0, 5.55], [-0.55, 5.48, 6.04], [-0.53, 2.83, 6.57], [3.92, 4.32, 7.08], [1.68, 5.77, 7.57], [1.7, 3.13, 8.13], [-0.54, 4.6, 8.62], [-0.51, 1.93, 9.11], [1.73, 7.56, 9.51], [1.67, 4.91, 10.2], [1.71, 2.22, 10.63], [-0.48, 3.71, 11.16], [3.73, 5.04, 11.79], [2.72, 3.77, 13.99], [0.82, 5.37, 12.9], [2.77, 6.37, 14.55], [0.53, 0.76, 15.11], [0.53, 3.45, 15.53], [0.54, 6.07, 16.11], [2.73, 4.59, 16.59], [-1.68, 3.12, 17.11], [0.53, 1.65, 17.65], [0.53, 4.31, 18.15], [2.76, 2.83, 18.64], [2.76, 5.49, 19.18], [-1.68, 3.99, 19.69], [0.55, 2.51, 20.2], [0.54, 5.18, 20.71], [2.77, 3.71, 21.23], [2.76, 6.37, 21.75], [0.54, 0.73, 22.26], [0.55, 3.41, 22.76], [8.33, 7.56, 2.48], [8.32, 4.89, 2.98], [8.32, 2.22, 3.47], [6.12, 3.71, 4.0], [10.56, 5.19, 4.5], [8.34, 6.67, 5.05], [8.34, 3.99, 5.55], [6.11, 5.48, 6.04], [6.13, 2.83, 6.58], [10.55, 4.33, 7.02], [8.34, 5.78, 7.58], [8.34, 3.11, 8.11], [6.14, 4.59, 8.64], [6.13, 1.94, 9.15], [8.37, 7.53, 9.67], [8.43, 4.85, 10.22], [8.36, 2.2, 10.73], [6.12, 3.77, 11.24], [11.22, 5.76, 12.67], [8.57, 6.61, 12.12], [7.32, 2.49, 13.17], [7.08, 5.03, 13.5], [9.39, 3.72, 14.22], [9.45, 6.39, 14.59], [7.22, 0.73, 15.09], [7.16, 3.4, 15.61], [7.17, 6.08, 16.08], [9.4, 4.64, 16.68], [4.96, 3.11, 17.11], [7.19, 1.64, 17.66], [7.19, 4.32, 18.17], [9.43, 2.82, 18.65], [9.41, 5.49, 19.22], [4.98, 4.0, 19.68], [7.2, 2.52, 20.19], [7.2, 5.2, 20.73], [9.43, 3.7, 21.23], [9.42, 6.37, 21.77], [7.2, 0.74, 22.26], [7.22, 3.41, 22.76], [6.11, 11.72, 2.47], [6.1, 9.04, 2.98], [6.1, 6.37, 3.48], [3.9, 7.86, 4.01], [8.33, 9.35, 4.51], [6.12, 10.82, 5.05], [6.12, 8.15, 5.56], [3.9, 9.64, 6.05], [3.91, 6.98, 6.59], [8.34, 8.46, 7.08], [6.13, 9.95, 7.59], [6.14, 7.25, 8.14], [3.91, 8.75, 8.62], [3.92, 6.09, 9.18], [6.14, 11.75, 9.66], [6.15, 9.05, 10.14], [6.19, 6.38, 10.71], [3.84, 7.94, 11.24], [8.23, 9.14, 11.76], [6.16, 10.82, 12.09], [5.03, 6.69, 13.14], [4.84, 9.24, 13.52], [7.24, 7.89, 13.98], [7.21, 10.52, 14.54], [4.94, 4.89, 15.07], [4.99, 7.59, 15.58], [4.96, 10.26, 16.06], [7.2, 8.75, 16.58], [2.76, 7.27, 17.1], [4.97, 5.8, 17.64], [4.99, 8.48, 18.15], [7.2, 6.98, 18.65], [7.19, 9.64, 19.19], [2.76, 8.16, 19.66], [4.99, 6.67, 20.18], [4.98, 9.35, 20.72], [7.2, 7.86, 21.23], [7.2, 10.53, 21.75], [4.98, 4.89, 22.25], [4.99, 7.56, 22.76], [1.4, 7.72, 11.95]]}, "run_times": ["search for forms and paths on the learned potential PET-MAD, 15 runs (107 to 144 atoms): 2 to 2,574 s each on 8 vCPUs (AMD EPYC, Intel Xeon).", "search for forms and paths on the learned potential PET-MAD, 2 runs (143 to 145 atoms): 7,720 to 8,420 s each on 16 vCPUs (AMD EPYC).", "force constants on the learned potential PET-MAD, from which DFT's optimiser starts, 18 runs (143 to 144 atoms): 38 to 193 s each on 8 vCPUs (AMD EPYC, Intel Xeon).", "r²SCAN relaxations of forms, paths and saddles in the DFT code, 20 runs (143 to 144 atoms): 19 to 159 s each on one H100.", "r²SCAN single point, with a search for lower electronic states, in the DFT code, 16 runs (107 to 144 atoms): 41 to 86 s each on one H100.", "PBEsol stresses of the perfect crystal, for its lattice, in the DFT code (1 atoms): 5 s on 16 vCPUs (AMD EPYC).", "PBEsol single point, with a search for lower electronic states, in the DFT code, 5 runs (143 to 144 atoms): 22 to 31 s each on one H100.", "RPBE stresses of the perfect crystal, for its lattice, in the DFT code (1 atoms): 5 s on 16 vCPUs (AMD EPYC).", "RPBE single point, with a search for lower electronic states, in the DFT code, 5 runs (143 to 144 atoms): 23 to 27 s each on one H100.", "r²SCAN single point, with a search for lower electronic states, in the DFT code, 2 runs (108 to 144 atoms): 49 to 57 s each on one H200.", "PBEsol single point, with a search for lower electronic states, in the DFT code (144 atoms): 24 s on one H200.", "RPBE single point, with a search for lower electronic states, in the DFT code (144 atoms): 25 s on one H200.", "r²SCAN relaxations of forms, paths and saddles in the DFT code, 6 runs (107 to 108 atoms): 486 to 1,107 s each on 8 vCPUs (AMD EPYC 9755).", "PBEsol single point, with a search for lower electronic states, in the DFT code, 4 runs (107 to 108 atoms): 189 to 401 s each on 8 vCPUs (AMD EPYC, AMD EPYC 9755).", "RPBE single point, with a search for lower electronic states, in the DFT code, 4 runs (107 to 108 atoms): 219 to 405 s each on 8 vCPUs (AMD EPYC, AMD EPYC 9755)."]}